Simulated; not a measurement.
{"formula": "Cm(CO3)F", "space_group": "P-62m", "property": "effective masses", "method": {"name": "r²SCAN without spin–orbit coupling or phonons, as the bare bands' conductivity masses, averaged over each edge's carriers at 300 K", "program": "The DFT code and BoltzTraP2 26.3.1"}, "notes": ["A carrier's mass is the harmonic mean over directions.", "The distance to the next band is the least at one k-point, among the states within 0.1 eV of the edge.", "The moments are held in their order, which a real crystal may have lost at 300 K. Another order, even of nearly the same energy, can halve or double a heavy mass.", "Values are capped at 50 mₑ. A heavier mass is only rough, and the interpolation's noise can make it far too light.", "In reality an actinide's 5f bands are much changed by spin–orbit coupling and by correlation, which are left out, so the figures for any edge that is made of them are only a rough guide.", "The remaining notes are on the crystal's structure and ground state.", "Nearly all the compounds of Cm from which the hull is built are copies of like elements' compounds, so a missing competing phase is likelier than usual.", "The gap in r²SCAN is typically 20 to 30% too narrow, by our tests.", "With spin–orbit coupling a gap in r²SCAN is usually too narrow, so it needn't be nearer the real one than the gap without.", "r²SCAN can choose the wrong magnetic order, or give one to a crystal that really has none."], "caution": "Some of these results are doubtful; see the notes after them.", "values": {"electron_mass_mₑ": 33, "electron_masses_by_direction_mₑ": {"in the ab plane": 22, "along c": "over 50"}, "electron_density_of_states_mass_mₑ": 24, "effective_density_of_conduction_states_at_300_K_per_cm3": 3e+21, "distance_to_the_next_conduction_band_of_its_spin_eV": 0.0, "hole_mass_mₑ": 3.9, "hole_masses_by_direction_mₑ": {"in the ab plane": "over 50", "along c": 1.3}, "hole_density_of_states_mass_mₑ": 16, "effective_density_of_valence_states_at_300_K_per_cm3": 1.7e+21, "distance_to_the_next_valence_band_of_its_spin_eV": 0.0}, "structure": {"cell": {"a": 7.102, "c": 4.84}, "sites": [["Cm", "3f", 0.3249, 0, 0], ["C", "3g", 0.6045, 0, 0.5], ["O", "3g", 0.4225, 0, 0.5], ["O", "6i", 0.6901, 0, 0.268], ["F", "1a", 0, 0, 0], ["F", "2c", "1/3", "2/3", 0]], "relaxed_in": "r²SCAN", "starting_structure": "a guess, made by putting other elements into another crystal's structure, with its cell estimated from like compounds, by learned potentials and a fit to DFT's volumes"}, "ground_state": {"method": "r²SCAN", "program": "dft", "energy_above_hull_meV_per_atom": 0, "magnetic_order": "antiferromagnetic"}, "notes_on_the_results": {"notes": ["Electrons: 22.4 mₑ in the ab plane and 420 along c, with a harmonic mean of 32.7. Their density-of-states mass, with all bands and valleys, is 24.2 mₑ. Two bands of one spin meet at the edge, to within 5 meV.", "Holes: 170 mₑ in the ab plane and 1.31 along c, with a harmonic mean of 3.88. Their density-of-states mass, with all bands and valleys, is 16.3 mₑ. At the edge's own wavevector, the next band of its spin lies 0.03 eV lower. Among the states within 0.1 eV of the edge, that vertical distance falls to zero.", "The magnetic cell is twice as large as the crystal's primitive cell. That folds the bands, so the next band can be the same one, brought from another wavevector.", "A check of the slopes at some points suggests that the interpolation makes the electrons about 8% too heavy.", "The remaining notes are on the crystal's structure and ground state.", "The ground state's band edges weren't searched for again with spin–orbit coupling, so its gap with that may be too wide."], "on_the_method": {"known_error": "We have no test on magnets or on bands as narrow as its electrons' and holes', whose masses depend strongly on the functional, and whose real carriers often hop as small polarons."}}, "run_times": {"this_property": ["r²SCAN single point with band energies, 8 runs (36 atoms, 108 k-points, spin-polarised): from 90 s (bands at 1 k-point) to 9.2 min (bands at 160 k-points) on 16 vCPUs, summing to 36 min.", "BoltzTraP2, band interpolation and Boltzmann transport (36 atoms, 54 bands, 202 irreducible k-points): 15 s on 4 vCPUs (AMD EPYC).", "Together these used 9.5 vCPU-hours."]}}